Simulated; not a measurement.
{"formula": "Ra2GeF8", "space_group": "C2/m", "property": "Bader charges", "method": {"name": "r²SCAN, with Bader's analysis of the density", "program": "our DFT code", "known_error": "In our tests on over 100 crystals, our DFT code's and VASP's mean charges of an element differed by 0.01 e in the median, and by about 0.3 e at most, in perchlorates, where our DFT code's match a calculation with all the electrons."}, "notes": ["Sites are numbered by element in the order of the structure's list, and are given only where an element's atoms differ by 0.05 e or more.", "A Bader charge is not an oxidation state: in a salt it's usually smaller, and in an alloy it also counts how the atoms share the space.", "Our own script averages the atoms' charges, and gives any maximum of the density on a bond between two like atoms of a non-metal or metalloid to those atoms.", "The values leave out spin–orbit coupling.", "The remaining notes are on the crystal's structure and ground state.", "Nearly all the compounds of Ra from which the hull is built are copies of like elements' compounds, so a missing competing phase is likelier than usual.", "The gap of a halide in r²SCAN is typically 25 to 35% too narrow, by our tests."], "values": {"mean_charges_e": {"Ra": 1.79, "Ge": 2.81, "F": -0.8}, "charges_of_unlike_sites_e": {"F1": -0.87, "F2": -0.77, "F3": -0.78}, "mean_basin_volumes_Å3": {"Ra": 27.9, "Ge": 5.4, "F": 14.8}}, "structure": {"cell": {"a": 6.335, "b": 15.464, "c": 4.743, "beta": 129.53}, "sites": [["Ra", "4g", 0, 0.3408, 0], ["Ge", "2a", 0, 0, 0], ["F", "4h", 0, 0.2428, 0.5], ["F", "4i", 0.2174, 0, 0.8768], ["F", "8j", 0.2114, 0.0844, 0.3225]], "relaxed_in": "r²SCAN", "starting_structure": "a guess, made by putting other elements into another crystal's structure, with its cell estimated from like compounds, by learned potentials and a fit to DFT's volumes"}, "ground_state": {"method": "r²SCAN", "program": "our DFT code", "energy_above_hull_meV_per_atom": 15, "magnetic_order": "none"}, "run_times": {"this_property": ["Our DFT code, r²SCAN single point with Bader charges (11 atoms, 216 k-points): 45 s on 4 vCPUs (Intel Xeon)."]}}